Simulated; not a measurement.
{"formula": "Sc2SnAs", "space_group": "Cmcm", "property": "orbital make-up of the electronic states", "method": {"name": "r²SCAN, with Löwdin's projections of the states", "program": "our DFT code", "known_error": "In our tests on 61 crystals, our DFT code and VASP agreed within 0.05 eV on a centre and 1 point on a share nine times in ten, but another choice of orbitals often changes a share by 10 to 60% of itself, and typically moves a centre by 0.1 eV, or by 0.3 for an early metal's d and 0.7 for a metal's p."}, "notes": ["Our DFT code projects the states on free atoms' orbitals, made orthogonal by Löwdin's method, and our own script averages over energy, so counts and shares are approximate.", "A shell's centre is the mean energy of the middle 80% of its filled states, over all its element's atoms, and its marks are the means around their 10% and 90% points. Its count includes its share of the bonds, so a formally empty shell has one too.", "Energies are from the Fermi level, and states are counted down to −17 eV. A shell may have gaps between its marks, so its centre is a mean and needn't be a level. Weight in a distant band can pull a mark far out, and the centre too.", "Densities of states are of both spins, and are converged to about 5%, except beside narrow peaks and in dips. Those at the Fermi level are averaged over about 0.1 eV, so beside a steep edge they take in its tail.", "The rest of the states lies in shells that aren't named, such as most elements' outer s, or in no orbital, as between the atoms. Most metals' empty p shells aren't projected on, so their neighbours' counts and shares take in part of that weight.", "The d shell of Sc is wide enough to take in part of the neighbours' states, so its weight in the filled states and at the Fermi level can be too high.", "These states are calculated without spin–orbit coupling, which would split Sn 5p."], "structure": {"cell": {"a": 4.074, "b": 21.795, "c": 4.018}, "sites": [["Sc", "4c", 0, 0.0673, 0.25], ["Sc", "4c", 0, 0.3099, 0.25], ["Sn", "4c", 0, 0.45, 0.25], ["As", "4c", 0, 0.1882, 0.25]], "relaxed_in": "r²SCAN", "starting_structure": "a guess, made by putting other elements into a known structure and scaling its cell"}, "values": {"filled_shells": {"Sc 3d": {"electrons_per_atom": 1.8, "centre_eV": -2.03, "lower_mark_eV": null, "upper_mark_eV": -0.3}, "Sn 5s": {"electrons_per_atom": 1.4, "centre_eV": -7.72, "lower_mark_eV": -9.7, "upper_mark_eV": -4.4}, "Sn 5p": {"electrons_per_atom": 3.1, "centre_eV": -2.63, "lower_mark_eV": null, "upper_mark_eV": -0.8}, "As 4s": {"electrons_per_atom": 1.6, "centre_eV": -10.82, "lower_mark_eV": -11.3, "upper_mark_eV": -10.0}, "As 4p": {"electrons_per_atom": 4.1, "centre_eV": -2.74, "lower_mark_eV": -4.1, "upper_mark_eV": -1.7}}, "states_at_the_fermi_level_per_eV_per_atom": 0.37, "mean_states_per_eV_per_atom_in_ranges_from_the_fermi_level": {"−1.5 to 0 eV": 0.37, "−0.3 to 0 eV": 0.44, "0 to 0.3 eV": 0.31, "0 to 1.5 eV": 0.53}, "shares_at_the_fermi_level_percent": {"Sc 3d": 73, "Sn 5p": 20, "As 4p": 3, "the rest": 4}, "states_at_the_fermi_level_per_eV_per_atom_of_its_element": {"Sc 3d": 0.54, "Sn 5s": 0.006, "Sn 5p": 0.3, "As 4s": 0.0, "As 4p": 0.038}}, "ground_state": {"method": "r²SCAN", "program": "our DFT code", "energy_above_hull_meV_per_atom": 51, "magnetic_order": "none"}, "notes_on_the_results": {"notes": ["Part of Sc 3d lies far down, among the s bands, which pull its lower mark down to −6.1 eV, so that isn't given as a value.", "Part of Sn 5p lies far down, among the s bands, which pull its lower mark down to −5.9 eV, so that isn't given as a value.", "Within 1.5 eV of the Fermi level the density of states, per eV and atom and averaged over about 0.1 eV, is highest (1.11) at +1.35 eV. Within 1.5 eV of the Fermi level it is lowest (0.21) at −0.85 eV."]}, "run_times": {"this_property": ["Our DFT code, r²SCAN single point with density of states (8 atoms, 9×9×9 k-mesh, 16×16×16 k-mesh for the density of states): 34 s on 16 vCPUs (AMD EPYC)."]}}